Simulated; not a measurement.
{"series": "Core-level shifts of the host's atoms around a guest on a site of Mg next to Ti on a site of Mg in rock-salt MgO", "what_changes": "the guest and the charge, and with them at times the shape or the kind of site", "about": "These values are gathered from the members' own records, and the series may have further members that aren't given here. A pair of members is compared in the methods that have both. The methods disagree on it if two put it in opposite orders, each by more than any stated margin, and it's otherwise too close to tell if one is within that margin. Signs are counted likewise. A percentage is null where the mean size is within the margin. Agreement between methods doesn't show that they're right.", "quantities": [{"quantity": "the O 1s shift of any O that is bonded to H, or else of the defect's own O, or else of the one whose bonds it changes most, or if our count of bonds finds none, of the one within 5.5 Å that has the largest initial-state shift, against its own site in the perfect crystal (or, if it's on none, the mean of the sites), in eV", "methods_and_checks": ["Each is a ΔSCF shift in VASP, with a whole core hole, on r²SCAN's structure in a cell of 160 sites, and is positive for a higher binding energy. A small v is a vacancy. This method missed its lab check: r²SCAN's shifts of hosts' atoms were a mean 56% off those measured for the same bonds at surfaces, at interfaces and in films, mostly too large at charged defects and too small at neutral ones, and its shifts of guests were 89% off. That of Si–H in silicon had the wrong sign, and no metal's line was checked."], "members": [{"member": "B_Mg–Ti_Mg(+3)", "note": "The O is on or near a site of its own, 1.9 Å from the nearest part of the defect, and has 1 Ti at 1.92 Å and 4 Mg at 2.07 to 2.20 Å.", "r²SCAN": 1.29, "HSE06": 1.34, "PBEsol": 1.25}, {"member": "Li_Mg–Ti_Mg(+1)", "note": "The O is on or near a site of its own, 1.9 Å from the nearest part of the defect, and has 1 Ti at 1.93 Å, 4 Mg at 2.10 to 2.26 Å and 1 Li at 2.25 Å.", "r²SCAN": 0.82, "HSE06": 0.89, "PBEsol": 0.78}, {"member": "Na_Mg–Ti_Mg(+1)", "note": "The O is on or near a site of its own, 1.9 Å from the nearest part of the defect, and has 1 Ti at 1.93 Å, 4 Mg at 2.06 to 2.31 Å and 1 Na at 2.24 Å.", "r²SCAN": 0.79, "HSE06": 0.85, "PBEsol": 0.74}], "agreement": {"margin": 0.1, "all methods": {"on_each_member's_sign": {"agree": 3, "disagree": 0}, "on_each_pair's_order": {"agree": 2, "disagree": 0, "too_close_to_tell": 1}}, "HSE06 against r²SCAN": {"on_each_member's_sign": {"agree": 3, "disagree": 0}, "on_each_pair's_order": {"agree": 2, "disagree": 0, "too_close_to_tell": 1}, "mean_difference": 0.06, "mean_absolute_difference_as_percent_of_the_mean_size": 6.2, "mean_absolute_difference_in_changes_between_members_as_percent_of_their_mean_size": 4.0}, "PBEsol against r²SCAN": {"on_each_member's_sign": {"agree": 3, "disagree": 0}, "on_each_pair's_order": {"agree": 2, "disagree": 0, "too_close_to_tell": 1}, "mean_difference": -0.0433, "mean_absolute_difference_as_percent_of_the_mean_size": 4.5, "mean_absolute_difference_in_changes_between_members_as_percent_of_their_mean_size": 2.0}}}]}